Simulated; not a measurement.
{"series": "added F, on TiN(111), with a full layer of O in the places of the next N", "what_changes": "the coverage", "about": "These values are gathered from the members' own records, and the series may have further members that aren't given here. A pair of members is compared in the methods that have both. The methods disagree on it if two put it in opposite orders, each by more than any stated margin, and it's otherwise too close to tell if one is within that margin. Signs are counted likewise. A percentage is null where the mean size is within the margin. Agreement between methods doesn't show that they're right.", "quantities": [{"quantity": "the mean energy of 1/2 F₂(g) → F(surface), in eV", "methods_and_checks": ["r²SCAN+rVV10, on the lowest structures that a search on learned potentials and DFT's relaxations found. A mean or a change counts from the starting surface. RPBE and rev-vdW-DF2 are single points on the r²SCAN+rVV10 structures and lattice, and of those only rev-vdW-DF2 has dispersion. The cell keeps the untreated lattice, so a modified layer can be strained. Energies have no zero-point, thermal or spin–orbit terms, and none is a barrier. These values haven't been checked against measurements."], "members": [{"member": "3.2 per nm², or 1/4 for each (1×1) cell of the unreconstructed face", "note": "Back bonds broken in the cell: 9. Added atoms that lie beneath a neighbour: 0. Atoms other than H, N, O, S and halogens that lie over 1.2 Å from the starting places that they best match: 3 Ti (up to 1.6 Å; 3 lifted by over 1.5 Å, and at most 1.6).", "r²SCAN+rVV10": -4.17, "RPBE": -4.08, "rev-vdW-DF2": -3.92}, {"member": "6.5 per nm², or 1/2 for each (1×1) cell of the unreconstructed face", "note": "Back bonds broken in the cell: 9. Added atoms that lie beneath a neighbour: 0. Atoms other than H, N, O, S and halogens that lie over 1.2 Å from the starting places that they best match: 3 Ti (up to 2.2 Å; 3 lifted by over 1.5 Å, and at most 2.2).", "r²SCAN+rVV10": -3.81, "RPBE": -3.45, "rev-vdW-DF2": -3.52}, {"member": "9.7 per nm², or 3/4 for each (1×1) cell of the unreconstructed face", "note": "Back bonds broken in the cell: 15. Added atoms that lie beneath a neighbour: 0. Atoms other than H, N, O, S and halogens that lie over 1.2 Å from the starting places that they best match: 5 Ti (up to 2.1 Å; 5 lifted by over 1.5 Å, and at most 2.1).", "r²SCAN+rVV10": -3.77, "RPBE": -3.37, "rev-vdW-DF2": -3.47}, {"member": "12.9 per nm², or 1 for each (1×1) cell of the unreconstructed face", "note": "Back bonds broken in the cell: 18. Added atoms that lie beneath a neighbour: 0. Atoms other than H, N, O, S and halogens that lie over 1.2 Å from the starting places that they best match: 6 Ti (up to 2.1 Å; 6 lifted by over 1.5 Å, and at most 2.1).", "r²SCAN+rVV10": -3.69, "RPBE": -3.26, "rev-vdW-DF2": -3.39}, {"member": "19.4 per nm², or 3/2 for each (1×1) cell of the unreconstructed face", "note": "Back bonds broken in the cell: 36. Added atoms that lie beneath a neighbour: 6. Atoms other than H, N, O, S and halogens that lie over 1.2 Å from the starting places that they best match: 10 Ti (up to 5.4 Å; 10 lifted by over 1.5 Å, and at most 4.6). With so many moved, another matching of the atoms could give far fewer broken and new bonds. New bonds among the surface's own atoms: 2 Ti–O.", "r²SCAN+rVV10": -3.61, "RPBE": -3.23, "rev-vdW-DF2": -3.31}], "agreement": {"margin": 0.03, "all methods": {"on_each_member's_sign": {"agree": 5, "disagree": 0}, "on_each_pair's_order": {"agree": 9, "disagree": 0, "too_close_to_tell": 1}}, "RPBE against r²SCAN+rVV10": {"on_each_member's_sign": {"agree": 5, "disagree": 0}, "on_each_pair's_order": {"agree": 9, "disagree": 0, "too_close_to_tell": 1}, "mean_difference": 0.332, "mean_absolute_difference_as_percent_of_the_mean_size": 8.7, "mean_absolute_difference_in_changes_between_members_as_percent_of_their_mean_size": 58.1}, "rev-vdW-DF2 against r²SCAN+rVV10": {"on_each_member's_sign": {"agree": 5, "disagree": 0}, "on_each_pair's_order": {"agree": 10, "disagree": 0}, "mean_difference": 0.288, "mean_absolute_difference_as_percent_of_the_mean_size": 7.6, "mean_absolute_difference_in_changes_between_members_as_percent_of_their_mean_size": 8.9}}}, {"quantity": "the change of the work function, in eV", "methods_and_checks": ["r²SCAN+rVV10, on the lowest structures that a search on learned potentials and DFT's relaxations found. A mean or a change counts from the starting surface. RPBE and rev-vdW-DF2 are single points on the r²SCAN+rVV10 structures and lattice, and of those only rev-vdW-DF2 has dispersion. The cell keeps the untreated lattice, so a modified layer can be strained. Energies have no zero-point, thermal or spin–orbit terms, and none is a barrier. These values haven't been checked against measurements. A rebuilt layer's shift of levels depends on the structure that its search ended in, which all the methods share. In 76 such layers a second search moved it by a mean 22% (0.24 eV) in r²SCAN+rVV10, and by up to 2 eV, with a change of sign. It moved 78 plain overlayers' shifts by a mean 4%, and seven of those by 0.05 to 0.5 eV."], "members": [{"member": "3.2 per nm², or 1/4 for each (1×1) cell of the unreconstructed face", "r²SCAN+rVV10": 0.25, "RPBE": 0.3, "rev-vdW-DF2": 0.25}, {"member": "6.5 per nm², or 1/2 for each (1×1) cell of the unreconstructed face", "r²SCAN+rVV10": 0.72, "RPBE": 0.72, "rev-vdW-DF2": 0.68}, {"member": "9.7 per nm², or 3/4 for each (1×1) cell of the unreconstructed face", "r²SCAN+rVV10": 0.86, "RPBE": 0.88, "rev-vdW-DF2": 0.83}, {"member": "12.9 per nm², or 1 for each (1×1) cell of the unreconstructed face", "r²SCAN+rVV10": 1.12, "RPBE": 1.12, "rev-vdW-DF2": 1.06}, {"member": "19.4 per nm², or 3/2 for each (1×1) cell of the unreconstructed face", "r²SCAN+rVV10": 1.66, "RPBE": 1.62, "rev-vdW-DF2": 1.56}], "agreement": {"margin": 0.03, "all methods": {"on_each_member's_sign": {"agree": 5, "disagree": 0}, "on_each_pair's_order": {"agree": 10, "disagree": 0}}, "RPBE against r²SCAN+rVV10": {"on_each_member's_sign": {"agree": 5, "disagree": 0}, "on_each_pair's_order": {"agree": 10, "disagree": 0}, "mean_difference": 0.006, "mean_absolute_difference_as_percent_of_the_mean_size": 2.4, "mean_absolute_difference_in_changes_between_members_as_percent_of_their_mean_size": 6.2}, "rev-vdW-DF2 against r²SCAN+rVV10": {"on_each_member's_sign": {"agree": 5, "disagree": 0}, "on_each_pair's_order": {"agree": 10, "disagree": 0}, "mean_difference": -0.046, "mean_absolute_difference_as_percent_of_the_mean_size": 5.0, "mean_absolute_difference_in_changes_between_members_as_percent_of_their_mean_size": 7.1}}}, {"quantity": "the energy to take off TiF(g), in eV", "methods_and_checks": ["r²SCAN+rVV10. Each value is one local removal from the lowest structure that a search found, with ligands from within 5 Å. What stays behind was only relaxed, so a value is an upper bound, and can jump by several eV between members with the atom that was within reach and how well its hole heals. All the methods share those structures, so their agreement doesn't make such a jump a trend in etching. None has been checked against a measurement. RPBE and rev-vdW-DF2 are single points on the r²SCAN+rVV10 structures and lattice, and of those only rev-vdW-DF2 has dispersion. The cell keeps the untreated lattice, so a modified layer can be strained. Energies have no zero-point, thermal or spin–orbit terms, and none is a barrier."], "members": [{"member": "3.2 per nm², or 1/4 for each (1×1) cell of the unreconstructed face", "note": "Bonds cut: 3 Ti–O. It had 1 of its 1 ligand already.", "r²SCAN+rVV10": 7.94, "RPBE": 7.2, "rev-vdW-DF2": 8.2}, {"member": "9.7 per nm², or 3/4 for each (1×1) cell of the unreconstructed face", "note": "Bonds cut: 3 Ti–O and 1 Ti–F. It had 1 of its 1 ligand already.", "r²SCAN+rVV10": 7.91, "RPBE": 6.8, "rev-vdW-DF2": 8.1}], "agreement": {"margin": 0.03, "all methods": {"on_each_member's_sign": {"agree": 2, "disagree": 0}, "on_each_pair's_order": {"agree": 0, "disagree": 0, "too_close_to_tell": 1}}, "RPBE against r²SCAN+rVV10": {"on_each_member's_sign": {"agree": 2, "disagree": 0}, "on_each_pair's_order": {"agree": 0, "disagree": 0, "too_close_to_tell": 1}, "mean_difference": -0.925, "mean_absolute_difference_as_percent_of_the_mean_size": 11.7, "mean_absolute_difference_in_changes_between_members_as_percent_of_their_mean_size": 1233.3}, "rev-vdW-DF2 against r²SCAN+rVV10": {"on_each_member's_sign": {"agree": 2, "disagree": 0}, "on_each_pair's_order": {"agree": 0, "disagree": 0, "too_close_to_tell": 1}, "mean_difference": 0.225, "mean_absolute_difference_as_percent_of_the_mean_size": 2.8, "mean_absolute_difference_in_changes_between_members_as_percent_of_their_mean_size": 233.3}}}, {"quantity": "the energy to take off TiF₂(g), in eV", "methods_and_checks": ["r²SCAN+rVV10. Each value is one local removal from the lowest structure that a search found, with ligands from within 5 Å. What stays behind was only relaxed, so a value is an upper bound, and can jump by several eV between members with the atom that was within reach and how well its hole heals. All the methods share those structures, so their agreement doesn't make such a jump a trend in etching. None has been checked against a measurement. RPBE and rev-vdW-DF2 are single points on the r²SCAN+rVV10 structures and lattice, and of those only rev-vdW-DF2 has dispersion. The cell keeps the untreated lattice, so a modified layer can be strained. Energies have no zero-point, thermal or spin–orbit terms, and none is a barrier."], "members": [{"member": "6.5 per nm², or 1/2 for each (1×1) cell of the unreconstructed face", "note": "Bonds cut: 3 Ti–O and 1 Ti–F. It had 2 of its 2 ligands already.", "r²SCAN+rVV10": 5.65, "RPBE": 4.27, "rev-vdW-DF2": 5.57}, {"member": "12.9 per nm², or 1 for each (1×1) cell of the unreconstructed face", "note": "Bonds cut: 3 Ti–O and 1 Ti–F. It had 2 of its 2 ligands already.", "r²SCAN+rVV10": 5.91, "RPBE": 4.34, "rev-vdW-DF2": 5.84}], "agreement": {"margin": 0.03, "all methods": {"on_each_member's_sign": {"agree": 2, "disagree": 0}, "on_each_pair's_order": {"agree": 1, "disagree": 0}}, "RPBE against r²SCAN+rVV10": {"on_each_member's_sign": {"agree": 2, "disagree": 0}, "on_each_pair's_order": {"agree": 1, "disagree": 0}, "mean_difference": -1.48, "mean_absolute_difference_as_percent_of_the_mean_size": 25.5, "mean_absolute_difference_in_changes_between_members_as_percent_of_their_mean_size": 73.1}, "rev-vdW-DF2 against r²SCAN+rVV10": {"on_each_member's_sign": {"agree": 2, "disagree": 0}, "on_each_pair's_order": {"agree": 1, "disagree": 0}, "mean_difference": -0.075, "mean_absolute_difference_as_percent_of_the_mean_size": 1.3, "mean_absolute_difference_in_changes_between_members_as_percent_of_their_mean_size": 3.8}}}, {"quantity": "the energy to take off TiF₄(g), in eV", "methods_and_checks": ["r²SCAN+rVV10. Each value is one local removal from the lowest structure that a search found, with ligands from within 5 Å. What stays behind was only relaxed, so a value is an upper bound, and can jump by several eV between members with the atom that was within reach and how well its hole heals. All the methods share those structures, so their agreement doesn't make such a jump a trend in etching. None has been checked against a measurement. RPBE and rev-vdW-DF2 are single points on the r²SCAN+rVV10 structures and lattice, and of those only rev-vdW-DF2 has dispersion. The cell keeps the untreated lattice, so a modified layer can be strained. Energies have no zero-point, thermal or spin–orbit terms, and none is a barrier."], "members": [{"member": "6.5 per nm², or 1/2 for each (1×1) cell of the unreconstructed face", "note": "Bonds cut: 3 Ti–O and 3 Ti–F. It had 3 of its 4 ligands, and took 1 from other atoms.", "r²SCAN+rVV10": 1.7, "RPBE": -0.35, "rev-vdW-DF2": 1.1}, {"member": "9.7 per nm², or 3/4 for each (1×1) cell of the unreconstructed face", "note": "Bonds cut: 3 Ti–O and 5 Ti–F. It had 3 of its 4 ligands, but by the net change it left 1 of those behind, and took 2 from other atoms.", "r²SCAN+rVV10": 2.52, "RPBE": -0.12, "rev-vdW-DF2": 1.73}, {"member": "12.9 per nm², or 1 for each (1×1) cell of the unreconstructed face", "note": "Bonds cut: 5 Ti–F and 3 Ti–O. It had 3 of its 4 ligands, but by the net change it left 1 of those behind, and took 2 from other atoms. With the rest in its lowest known form it would be 1.60 eV in r²SCAN+rVV10.", "r²SCAN+rVV10": 2.34, "RPBE": -0.25, "rev-vdW-DF2": 1.61}, {"member": "19.4 per nm², or 3/2 for each (1×1) cell of the unreconstructed face", "note": "Bonds cut: 3 Ti–F. It had 4 of its 4 ligands already.", "r²SCAN+rVV10": 1.54, "RPBE": -0.01, "rev-vdW-DF2": 1.08}], "agreement": {"margin": 0.03, "all methods": {"on_each_member's_sign": {"agree": 0, "disagree": 3, "too_close_to_tell": 1}, "on_each_pair's_order": {"agree": 3, "disagree": 3}}, "RPBE against r²SCAN+rVV10": {"on_each_member's_sign": {"agree": 0, "disagree": 3, "too_close_to_tell": 1}, "on_each_pair's_order": {"agree": 3, "disagree": 3}, "mean_difference": -2.21, "mean_absolute_difference_as_percent_of_the_mean_size": 109.0, "mean_absolute_difference_in_changes_between_members_as_percent_of_their_mean_size": 106.4}, "rev-vdW-DF2 against r²SCAN+rVV10": {"on_each_member's_sign": {"agree": 4, "disagree": 0}, "on_each_pair's_order": {"agree": 5, "disagree": 0, "too_close_to_tell": 1}, "mean_difference": -0.645, "mean_absolute_difference_as_percent_of_the_mean_size": 31.9, "mean_absolute_difference_in_changes_between_members_as_percent_of_their_mean_size": 31.3}}}]}